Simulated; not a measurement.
{"formula": "Rb2Pt3CmS6", "space_group": "Fmmm", "property": "magnetic ground state among collinear orders", "method": {"name": "r²SCAN+rVV10", "program": "dft", "known_error": "On compounds of Ce, Yb and the actinides in our tests, it told rightly whether a magnet has a net moment or is an antiferromagnet in 29 of 41, and gave moments to 30 of 43 that have no magnetic order."}, "notes": ["The moments are spins alone, and a site's is that within a sphere whose radius is about 0.4 of its atom's shortest bond.", "A label such as Pt1 counts that element's sites, in the structure's order.", "The values with spin–orbit coupling rest on a further run, with no atom moved and the spins started along c. All the others leave it out.", "The polarisation is averaged over about 0.1 eV.", "Nearly all the compounds of Cm from which the hull is built are copies of like elements' compounds, so a missing competing phase is likelier than usual."], "caution": "Some of these results are doubtful; see the notes after them.", "structure": {"cell": {"a": 9.856, "b": 14.081, "c": 17.087}, "sites": [["Rb", "8f", 0.25, 0.25, 0.25], ["Rb", "8h", 0, 0.2011, 0], ["Pt", "8g", 0.3264, 0, 0], ["Pt", "16n", 0.1627, 0, 0.1571], ["Cm", "8i", 0, 0, 0.3304], ["S", "16m", 0, 0.1122, 0.1949], ["S", "32p", 0.1943, 0.1133, 0.401]], "relaxed_in": "r²SCAN+rVV10", "starting_structure": "a guess, made by putting other elements into another crystal's structure, with its cell estimated from like compounds, by learned potentials and a fit to DFT's volumes"}, "values": {"magnetic_order": "ferromagnetic", "kind_of_order_is_decided_in_this_method": false, "net_moment_μB_per_formula_unit": 6.02, "magnetisation_T": 0.24, "site_moments_μB": {"Pt1": -0.13, "Pt2": -0.1, "Cm": 6.63, "S1": -0.06, "S2": -0.07}, "with_spin_orbit": {"sizes_of_spin_moments_μB": {"Cm": 6.45}, "net_spin_moment_μB_per_formula_unit": 5.96}, "without_it_on_the_same_k_points": {"sizes_of_spin_moments_μB": {"Cm": 6.63}, "net_spin_moment_μB_per_formula_unit": 6.02}, "list_of_orders": [{"order": "spins opposed in none of the Cm–Cm pairs at 5.64 Å, none at 5.80 Å and all at 7.56 Å", "energy_meV_per_magnetic_atom": -0.3}, {"order": "parallel spins", "energy_meV_per_magnetic_atom": 0}, {"order": "spins opposed in 1/4 of the Cm–Cm pairs at 5.64 Å, half at 5.80 Å and 3/4 at 7.56 Å", "energy_meV_per_magnetic_atom": 7.3}, {"order": "spins opposed in half of the Cm–Cm pairs at 5.64 Å, none at 5.80 Å and half at 7.56 Å", "energy_meV_per_magnetic_atom": 12.2}, {"order": "spins opposed in all of the Cm–Cm pairs at 5.64 Å, none at 5.80 Å and none at 7.56 Å", "energy_meV_per_magnetic_atom": 33}]}, "ground_state": {"method": "r²SCAN+rVV10", "program": "dft", "energy_above_hull_meV_per_atom": 43}, "notes_on_the_results": {"notes": ["By their coarse meshes of k-points, the list's energies can be several meV off.", "The magnetic order is undecided, since the lowest states are too close to rank with confidence. One of them has opposed spins and no net moment, and the values are for another.", "No state is clearly lower than this one, of those found from 11 collinear starts. The list's distances and energies, per Cm, are from rougher runs with fewer k-points, on the structure relaxed from parallel spins. With the full k-points, and relaxed only where that promised a gain, the best other state lies 0.3 meV per Cm lower. That is so slight that parallel spins are shown by convention. The list leaves out further states, from +12.9 up.", "It isn't a half-metal: the minority spin has a gap of 1.82 eV, but the bands that touch have opposite spins.", "The ground state's bands, in r²SCAN+rVV10, touch or overlap only slightly, and that functional can close a real gap.", "Spin–orbit coupling takes the ground state's density of states at the Fermi level from 0.17 to 0.22 per eV per atom.", "r²SCAN+rVV10 can choose the wrong magnetic order in a metal."]}}